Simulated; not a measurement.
{"property": "nucleation of a metal on a surface: a small cluster, flat against heaped", "metal": "Co", "atoms": 2, "substrate": "bare α-MoO₃(010)", "series": ["Co clusters on bare α-MoO₃(010), by the number of atoms", "Clusters of 2 atoms on bare α-MoO₃(010), by the metal", "Clusters of 2 Co atoms, by the substrate"], "slab": "The slab was cut from the bulk crystal, with one double layer of octahedra, of which the lower Mo and two in three of their O are held. Its cell has 72 atoms. The face's indices are those of the setting Pbnm. The slab is one sheet. A metal can give electrons to this oxide's low empty band. Its energies would then depend more on the cell, the k-mesh and any self-trapping, which weren't tested here.", "method": "Plane-wave PAW DFT, with a dipole correction, a 2×2 k-mesh shifted off Γ and 0.03 eV of Gaussian smearing, from which the energies are extrapolated to none. r²SCAN+rVV10 (cutoff 570 eV) chose the structures. PBEsol (510 eV) and rev-vdW-DF2 (510 eV) relaxed those again wherever they give a value, with no wider search. All are on r²SCAN+rVV10's lattice. HSE06+D3(BJ) (510 eV) gives single points on r²SCAN+rVV10's structures. In the DFT code each final energy had a search for lower electronic states with collinear spins, which doesn't try every magnetic order. There is no spin–orbit, zero-point or thermal term, and no vibrations were calculated. The free atom is in each method's lowest state, which needn't be the real atom's.", "search": "The learned potentials PET-MAD-S v1.6.0 and PET-OMat-S v1.0.0 (with D3) and a third one relaxed 406 random, grown and altered starts, some of them as deep as the lone adatom, and any that split or came within 4.3 Å of its periodic image was dropped. r²SCAN+rVV10 at 450 eV on a 1×1 k-mesh shifted off Γ began to relax 23 of their low structures, and went on with 10, of which 4 had the full settings. A potential also chose some of the relaxations' steps, but every structure here ends on DFT's own forces (at most 0.06 eV/Å, or 0.08 in the other relaxed methods).", "definitions": "A cluster is heaped if an atom sits on top of others, or stands over 1.2 Å above one and clearly further from the slab, so an upright one counts. Any other is called flat, and can be tilted, puckered or even three-dimensional. Either may be a saddle. One under which a bond of the slab has parted counts apart, as reacted. Reactions, alloying and defects weren't searched for. But for their difference, the energies are of the lower of flat and heaped, and a positive binding is a gain.", "known_errors": "This method missed our own marks against measurements. In r²SCAN+rVV10, dimers' binding on metals had a median error of 47% (0.09 eV; always guessing the measured median gives 34%), too strong in 6 of 14, with the right sign in 10 of 11 changes over 0.1 eV. Lone atoms' binding, nearly all on metals, had a median error of 26% (0.53 eV; always guessing the measured median gives 15%), too strong in 21 of 26, with the right sign in 48 of 62 changes over 0.1 eV. Whether the flat cluster of six is the lower gave the observed wetting in 50 of 59 pairs, and wrongly said 'wets' in 9 and 'does not wet' in 0, while guessing that metals alone are wetted gets 50. No nitride, silica or passivated face was among these. A search of twice the effort from another seed, on 25 random pairs of this sort, ended over 0.1 eV lower for 8 of 129 structures and as much higher for 1 (by at most 1.2 eV, or 11% of that one's binding against free atoms). It found 6 forms that the first hadn't, and missed 3. With a denser mesh (and a metal one layer thicker) or a wider sheet, the binding per atom of 12 clusters of four against free atoms moved by at most 0.09 eV (2%). Heaped less flat moved by at most 0.11 eV (10% of its mean size), but for one case whose new search missed the lowest heap, by 2.0 eV.", "doubts": ["Some of these results are doubtful; see the notes after them."], "note": "Its flat form's atoms differ in height by 2.0 Å, so that form isn't a level layer.", "energies_eV": {"heaped less flat, for the whole cluster (positive if flat is lower)": {"r²SCAN+rVV10": -0.06, "HSE06+D3(BJ)": -0.12}, "binding per atom, against lone adatoms": {"r²SCAN+rVV10": -0.51, "PBEsol": -0.46, "rev-vdW-DF2": -0.46, "HSE06+D3(BJ)": -0.41}, "binding of the last atom, against a lone adatom": {"r²SCAN+rVV10": -1.02, "PBEsol": -0.92, "rev-vdW-DF2": -0.93, "HSE06+D3(BJ)": -0.81}, "energy per atom over the bulk metal": {"r²SCAN+rVV10": 0.92, "PBEsol": 1.14, "rev-vdW-DF2": 1.14}, "binding per atom, against free atoms": {"r²SCAN+rVV10": 3.98, "PBEsol": 4.68, "rev-vdW-DF2": 4.03, "HSE06+D3(BJ)": 3.13}}, "agreement_on_the_sign": {"heaped less flat, for the whole cluster (positive if flat is lower)": "all 2 methods agree", "binding per atom, against lone adatoms": "all 4 methods agree"}, "changes_of_form": ["In PBEsol the heaped cluster became flat.", "In rev-vdW-DF2 the heaped cluster became flat."], "structures_in_r²SCAN+rVV10": {"surface_cell_ang": [[11.04, 0.0], [0.0, 11.71]], "flat": {"shape": "a line", "raised_atoms": 0, "distances_between_neighbours_ang": [2.8], "each_atom's_nearest_in_the_slab_ang": ["O 1.80, O 1.86, O 1.89, O 1.89", "O 1.88, O 1.93, O 1.99"], "heights_over_the_clean_slab's_highest_atom_but_H_ang": [-2.03, -0.03], "largest_move_of_a_slab_atom_but_H_ang": 0.52, "bader_charge_e": 2.14, "atoms'_Hirshfeld_moments_muB": [0.9, -2.0], "moment_of_the_cell_muB": -2.0, "highest_filled_and_lowest_empty_level_on_the_mesh_from_the_vacuum_eV": [-6.04, -5.98], "binding_within_the_cluster_lifted_off_and_frozen_eV": 1.38, "binding_of_that_frozen_cluster_to_the_slab_eV": 6.51, "distance_to_its_periodic_image_ang": 9.3, "atoms_from_its_middle_ang": ["Co -0.98 -0.08 -1.00", "Co 0.98 0.08 1.00"], "nearest_slab_atoms_ang": ["O -2.76 -0.06 -0.73", "O 0.88 -0.07 -0.98", "O 1.00 1.95 1.20", "O -0.99 1.81 -1.06", "O -0.96 -1.97 -1.07", "O 1.00 -1.85 1.08", "O -0.96 -0.13 -3.32", "Mo 0.95 1.98 -0.57", "Mo 0.96 -2.22 -0.63", "Mo -2.89 -2.12 -0.48", "Mo -2.90 2.06 -0.52", "Mo -0.96 1.60 -3.53", "O 0.87 -2.06 -2.91", "O -2.79 1.86 -2.99", "O -2.79 -2.03 -2.99", "O 2.73 1.88 -1.18", "O 0.86 1.89 -2.96", "Mo -0.96 -2.30 -3.53"]}, "heaped": {"shape": "a line", "raised_atoms": 1, "distances_between_neighbours_ang": [2.89], "each_atom's_nearest_in_the_slab_ang": ["O 1.83, O 1.88, O 1.89, O 1.90", "O 1.86, O 1.91, O 2.01"], "heights_over_the_clean_slab's_highest_atom_but_H_ang": [-2.16, -0.02], "largest_move_of_a_slab_atom_but_H_ang": 0.5, "bader_charge_e": 2.11, "atoms'_Hirshfeld_moments_muB": [0.9, 2.0], "moment_of_the_cell_muB": 2.0, "highest_filled_and_lowest_empty_level_on_the_mesh_from_the_vacuum_eV": [-6.2, -6.07], "binding_within_the_cluster_lifted_off_and_frozen_eV": 1.26, "binding_of_that_frozen_cluster_to_the_slab_eV": 6.69, "distance_to_its_periodic_image_ang": 9.3, "atoms_from_its_middle_ang": ["Co 0.97 -0.06 -1.07", "Co -0.97 0.06 1.07"], "nearest_slab_atoms_ang": ["O 2.76 -0.03 -0.70", "O -1.02 1.90 1.28", "O -0.90 -0.05 -0.94", "O 0.97 1.84 -1.04", "O 0.92 -1.96 -1.04", "O -1.01 -1.84 1.18", "O 0.94 -0.11 -3.25", "Mo -0.97 1.97 -0.49", "Mo -0.98 -2.18 -0.55", "Mo 2.86 -2.07 -0.43", "Mo 2.88 2.09 -0.47", "Mo 0.94 1.63 -3.47", "O 2.77 -2.00 -2.93", "O 2.77 1.89 -2.93", "O -0.89 -2.03 -2.87", "Mo 0.94 -2.28 -3.47", "O -0.88 1.91 -2.91", "O -2.75 1.92 -1.13"]}}, "states_in_HSE06+D3(BJ)": {"flat": {"moment_of_the_cell_muB": 0.0, "highest_filled_and_lowest_empty_level_on_the_mesh_from_the_vacuum_eV": [-6.51, -5.87]}, "heaped": {"moment_of_the_cell_muB": 2.0, "highest_filled_and_lowest_empty_level_on_the_mesh_from_the_vacuum_eV": [-6.69, -5.84]}, "clean slab": {"band_edges_from_the_vacuum_on_a_2x2_mesh_through_Gamma_eV": [-9.62, -6.35]}, "D3's_part_of_heaped_less_flat_which_can_jump_with_coordination_eV": -0.01}, "lone_adatom": {"binding_against_the_free_atom_eV": {"r²SCAN+rVV10": 4.48, "PBEsol": 5.14, "rev-vdW-DF2": 4.49, "HSE06+D3(BJ)": 3.53}, "in_r²SCAN+rVV10": {"each_atom's_nearest_in_the_slab_ang": ["O 1.81, O 1.82, O 1.90, O 1.90"], "heights_over_the_clean_slab's_highest_atom_but_H_ang": [-1.88], "largest_move_of_a_slab_atom_but_H_ang": 0.47, "bader_charge_e": 1.2, "atoms'_Hirshfeld_moments_muB": [1.0], "moment_of_the_cell_muB": 1.0, "highest_filled_and_lowest_empty_level_on_the_mesh_from_the_vacuum_eV": [-7.03, -6.33]}}, "free_atom's_unpaired_electrons": {"r²SCAN+rVV10": 3.0, "PBEsol": 3.0, "rev-vdW-DF2": 3.0, "HSE06+D3(BJ)": 3.0}, "bulk_metal_cohesive_energy_eV": {"r²SCAN+rVV10": 4.89, "PBEsol": 5.82, "rev-vdW-DF2": 5.17}, "fcc_Co_over_the_hcp_that_is_the_reference_eV": {"r²SCAN+rVV10": -0.04, "PBEsol": 0.02, "rev-vdW-DF2": 0.02}, "clean_slab_in_r²SCAN+rVV10": {"band_edges_from_the_vacuum_on_a_2x2_mesh_through_Gamma_eV": [-8.91, -6.58]}, "notes_on_the_results": {"doubts": ["The lone adatom lies 1.9 Å below the slab's highest atom but H, and so in the surface or a hollow of it.", "Under the flat cluster, a slab atom over 4.5 Å away moved by 0.4 Å, so its energy may include a change of the surface itself.", "An atom of the flat cluster lies 2.0 Å below the slab's highest atom but H, and so in the surface or a hollow of it.", "Under the heaped cluster, a slab atom over 4.5 Å away moved by 0.4 Å, so its energy may include a change of the surface itself.", "An atom of the heaped cluster lies 2.2 Å below the slab's highest atom but H, and so in the surface or a hollow of it.", "In r²SCAN+rVV10 the lone adatom has sunk into the surface, while 1 of the 2 atoms of the cluster that the energies use lies over 1.5 Å higher. So its bindings against lone adatoms include the cost of bringing those up, and don't say how atoms bind when they meet on top of the surface.", "The program questioned the state or energy of the lone adatom in HSE06+D3(BJ) (dispersion_reference_change), the flat cluster in HSE06+D3(BJ) (dispersion_reference_change), the heaped cluster in HSE06+D3(BJ) (dispersion_reference_change) and the clean slab in HSE06+D3(BJ) (dispersion_reference_change)."]}, "run_times": ["relaxations with a learned potential, and not DFT, 6 runs (73 to 74 atoms): 1 to 19 s each on one shared H100.", "search for a cluster's structures on the learned potential PET-MAD-S v1.6.0, 2 runs (73 to 74 atoms): 399 to 1,081 s each on 8 vCPUs (AMD EPYC).", "search for a cluster's structures on the learned potential PET-OMat-S v1.0.0, 2 runs (73 to 74 atoms): 259 to 679 s each on 8 vCPUs (AMD EPYC).", "r²SCAN+rVV10 points of a first look at a cluster, in the DFT code, 14 runs (73 to 74 atoms): 104 to 964 s each on 8 vCPUs (AMD EPYC, AMD EPYC 9755, Intel Xeon).", "r²SCAN+rVV10 points of a first look at a cluster (first steps chosen on PET-MAD-S v1.6.0, corrected to them), in the DFT code, 8 runs (73 to 74 atoms): 110 to 539 s each on 8 vCPUs (AMD EPYC, AMD EPYC 9755, Intel Xeon).", "r²SCAN+rVV10 points of a first look at a cluster (first steps chosen on PET-OMat-S v1.0.0, corrected to them), in the DFT code, 9 runs (73 to 74 atoms): 214 to 781 s each on 8 vCPUs (AMD EPYC, AMD EPYC 9755, Intel Xeon).", "r²SCAN+rVV10 points that relax a cluster, in the DFT code, 3 runs (74 atoms): 653 to 1,472 s each on 8 vCPUs (AMD EPYC, AMD EPYC 9755, Intel Xeon).", "r²SCAN+rVV10 points that relax a cluster (first steps chosen on PET-MAD-S v1.6.0, corrected to them), in the DFT code, 7 runs (73 to 74 atoms): 455 to 2,343 s each on 8 vCPUs (AMD EPYC, AMD EPYC 9755, Intel Xeon).", "r²SCAN+rVV10 points that relax a cluster, with the search for lower states, in the DFT code, 3 runs (74 atoms): 1,250 to 3,666 s each on 16 vCPUs (AMD EPYC, Intel Xeon).", "r²SCAN+rVV10 points that relax a cluster, with the search for lower states (first steps chosen on PET-MAD-S v1.6.0, corrected to them), in the DFT code (74 atoms): 1,789 s on 16 vCPUs (AMD EPYC).", "search for a cluster's structures at the lone adatom's depth, on the learned potential PET-MAD-S v1.6.0 (74 atoms): 147 s on 16 vCPUs (AMD EPYC).", "search for a cluster's structures at the lone adatom's depth, on the learned potential PET-OMat-S v1.0.0 (74 atoms): 182 s on 16 vCPUs (AMD EPYC).", "r²SCAN+rVV10 points that relax a cluster (first steps chosen on PET-OMat-S v1.0.0, corrected to them), in the DFT code, 2 runs (73 to 74 atoms): 953 to 1,011 s each on 8 vCPUs (AMD EPYC).", "r²SCAN+rVV10 points that relax a cluster, with the search for lower states (first steps chosen on PET-OMat-S v1.0.0, corrected to them), in the DFT code, 2 runs (73 to 74 atoms): 2,210 to 2,402 s each on 16 vCPUs (AMD EPYC, Intel Xeon).", "PBEsol points that relax a cluster, with the search for lower states (first steps chosen on PET-OMat-S v1.0.0, corrected to them), in the DFT code, 2 runs (73 to 74 atoms): 285 to 1,138 s each on 16 vCPUs (AMD EPYC, Intel Xeon).", "rev-vdW-DF2 points that relax a cluster, with the search for lower states (first steps chosen on PET-OMat-S v1.0.0, corrected to them), in the DFT code, 2 runs (73 to 74 atoms): 394 to 889 s each on 16 vCPUs (AMD EPYC, Intel Xeon).", "HSE06+D3(BJ) single point of a cluster on its slab, with the search for lower states, in the DFT code (74 atoms): 177 s on one H100.", "r²SCAN+rVV10 single points of a cluster lifted off its slab, with the search for lower states, in the DFT code, 2 runs (2 atoms): 501 to 542 s each on 8 vCPUs (AMD EPYC, Intel Xeon).", "PBEsol points that relax a cluster, with the search for lower states, in the DFT code (74 atoms): 574 s on 16 vCPUs (AMD EPYC).", "rev-vdW-DF2 points that relax a cluster, with the search for lower states, in the DFT code (74 atoms): 1,069 s on 16 vCPUs (Intel Xeon).", "HSE06+D3(BJ) single point of a cluster on its slab, with the search for lower states, in the DFT code, 2 runs (73 to 74 atoms): 1,494 to 3,142 s each on 32 vCPUs (AMD EPYC, Intel Xeon).", "r²SCAN+rVV10 relaxation of a clean slab (72 atoms): 167 s on 16 vCPUs (AMD EPYC).", "test of whether clusters break a slab's bonds, on the learned potential PET-MAD-S v1.6.0 (76 atoms): 245 s on 4 vCPUs (AMD EPYC).", "test of whether clusters break a slab's bonds, on the learned potential PET-OMat-S v1.0.0 (76 atoms): 132 s on 4 vCPUs (Intel Xeon).", "drawing of a cluster's random starts, 14 runs (73 to 78 atoms): 2 to 4 s each on 4 vCPUs (AMD EPYC, Intel Xeon).", "PBEsol relaxation of a clean slab, 2 runs (72 atoms): 11 to 157 s each on 16 vCPUs (AMD EPYC 9R45, Intel Xeon).", "rev-vdW-DF2 relaxation of a clean slab, 2 runs (72 atoms): 35 to 99 s each on 16 vCPUs (AMD EPYC, Intel Xeon).", "r²SCAN+rVV10 single point of a clean slab, with the search for lower states, in the DFT code (72 atoms): 220 s on 16 vCPUs (Intel Xeon).", "r²SCAN+rVV10 states of a free atom in the DFT code (1 atoms): 275 s on 8 vCPUs (AMD EPYC).", "r²SCAN+rVV10 relaxation of a bulk metal in the DFT code, 2 runs (1 to 2 atoms): 14 to 17 s each on 8 vCPUs (AMD EPYC).", "r²SCAN+rVV10 single point of a clean slab, for its band edges, in the DFT code (72 atoms): 9 s on 32 vCPUs (AMD EPYC).", "PBEsol single point of a clean slab, with the search for lower states, in the DFT code (72 atoms): 57 s on 16 vCPUs (AMD EPYC).", "PBEsol states of a free atom in the DFT code (1 atoms): 52 s on 8 vCPUs (AMD EPYC).", "PBEsol relaxation of a bulk metal in the DFT code, 2 runs (1 to 2 atoms): 7 to 13 s each on 8 vCPUs (AMD EPYC).", "rev-vdW-DF2 single point of a clean slab, with the search for lower states, in the DFT code (72 atoms): 156 s on 16 vCPUs (Intel Xeon).", "rev-vdW-DF2 states of a free atom in the DFT code (1 atoms): 67 s on 8 vCPUs (AMD EPYC).", "rev-vdW-DF2 relaxation of a bulk metal in the DFT code, 2 runs (1 to 2 atoms): 10 to 15 s each on 8 vCPUs (AMD EPYC).", "HSE06+D3(BJ) single point of a clean slab, with the search for lower states, in the DFT code (72 atoms): 1,991 s on 32 vCPUs (AMD EPYC 9755).", "HSE06+D3(BJ) states of a free atom in the DFT code (1 atoms): 136 s on 8 vCPUs (AMD EPYC).", "HSE06+D3(BJ) single point of a clean slab, for its band edges, in the DFT code (72 atoms): 55 s on 32 vCPUs (AMD EPYC 9755)."]}